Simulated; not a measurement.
{"series": "Thermal ALD from Ni(CH2CHCH2)Cp and SiH3CH3", "what_changes": "the film or its face", "about": "These values are gathered from the members' own records, and the series may have further members that aren't given here. A pair of members is compared in the methods that have both. The methods disagree on it if two put it in opposite orders, each by more than any stated margin, and it's otherwise too close to tell if one is within that margin. Signs are counted likewise. A percentage is null where the mean size is within the margin. Agreement between methods doesn't show that they're right.", "quantities": [{"quantity": "the lowest temperature at which the precursor by itself goes on depositing its metal, or a carbide, nitride, oxide or phosphide of it, in K", "methods_and_checks": ["Our own mean-field simulations of thermal ALD on one face of the film, every 25 °C from 50 to 650 °C, with rate constants from plane-wave DFT: rev-vdW-DF2's structures and vibrations, and each functional's single points. Doses are 10 Pa of the precursor for 2 s and 100 Pa of each co-reactant for 10 s. optB88-vdW is close kin to rev-vdW-DF2, and RPBE has no dispersion, which can give a molecule a false barrier to landing. The model has only the film's own surface and buries free carbon only where a quantity says so, so it can miss the decomposition that ends a real window. It assumes that by-products never return, so that an uphill cycle can run, that a dose of Si or B limits itself, and that just one layer of a compound film can react in a cycle, and mixes freely. It also assumes that H and a co-reactant's own species don't crowd the precursor's, though in DFT's layers they do. Many windows rest on that, so a note gives rev-vdW-DF2's value with shared crowding where it differs. Each cycle has its own list of steps, whose choice can change a carbon-bearing precursor's growth hundreds of times, and decide whether there is any. A full layer can jam, since a step's products need their whole size in it, which can give a false lack of growth. Growth can be very sensitive to those sizes: making one residue 7% smaller cut one cycle's a hundredfold, and giving fragments that differ only in H their own sizes, in place of one, moved some onsets by over 200 K, in several functionals alike. Growth counts as the film's where it's near its composition, the precursor doesn't go on depositing with its residues, and no one foreign solid stays favoured, with over one atom a nm² of its foreign elements on the face, through all the doses (in unlimited growth, the precursor's) of the last cycle, or of most of the last ones where they swing. One usually is after some dose, so a real film may be impure. Growth doesn't count as self-limited where a longer dose of the precursor, or of a co-reactant with Al or Zn, was found to raise the deposit steeply, to several layers. All four functionals put every checked deposition from a halide, a carbonyl or RuO4 too far uphill, by about half of its enthalpy's mean size, so a lack of growth, or etching, may be false even where they agree. This model missed our pass mark against published processes (70% of each outcome right, and temperatures within 50 K, better than guessing their median and 75% in order). So did an earlier version, whose cases guided its changes. It ran at its own doses, on flat faces, and is fitted to no case, but wasn't built blind to any. Growth counted, self-limited or not, at any temperature that the paper tried, unless one foreign solid stayed favoured. The figures are rev-vdW-DF2's. Its new cases are too few for a pass. Of 6 processes that grew the metal, it grew it in 3, but all of those are just old cases with one more dose. In 6 that grew an oxide or a nitride, it grew no metal, but nothing else either. For 7 precursors, its temperatures of decomposition were a mean 219 K from the published ones (42% of the absolute temperature; +162 K with its sign), or 120 K (23%; +40 K) if their carbon can become graphite, against 85 K for guessing their median. Many of the published ones are only upper bounds, and one is disputed. On the old cases, which are no test of the changes, it grew the metal in 19 of the 24 that did (RPBE in 4, and rev-vdW-DF2 in 2 if every adsorbate crowds every other), and wrongly in 3 of the 11 that didn't. It was off by 78 K (16%; +58 K) in 18 lowest reported temperatures of growth, against 47 K for guessing, and by 267 K (50%; +255 K) in 8 of decomposition, or 126 K (24%; +37 K) with graphite, against 86 K. Temperatures outside 50 to 650 °C count as those ends, and without graphite 9 of the 15 precursors didn't decompose below 650 °C. Most of the processes that grew the metal burn the ligands of Ru, Rh or Ir, and none confirms the model's growth from a chloride, or of a silicide or an aluminide. The model also missed our pass mark on published processes for Co, Cu, Ni, Pt, W and four nitrides, with no silicide or aluminide among them. They were listed beforehand, but the model was then changed after runs on closely related cycles, and a few weren't calculated. In rev-vdW-DF2 it grew the metal in 13 of 15 that did (7 if every adsorbate crowds every other, and 4 in RPBE), though two of those were only a Cu precursor's own decomposition. The count stayed at 13 until more of nitrogen's steps were added, which made it 14, but that came after these results had been seen, so the gain is no test. It grew the metal in just 2 of 12 more that had been set aside as poorer tests. It grew a conducting nitride in 2 of 10 that did, and only from 450 °C. Of 28 that gave an oxide, another nitride or nothing, it wrongly grew the conductor in 11 (4 with that crowding), and nothing in 14. With O₂ or O₃ as the only co-reactant, all 12 processes of Co, Cu, Ni and W really gave oxides, but it gave the metal in 7. It was off by a mean 122 K (23% of the absolute temperature; +89 K with its sign) in 11 lowest reported temperatures of growth, most of all on the nitrides, against 79 K for guessing their median. In 11 temperatures of decomposition, many only bounds and none on Cu or Ni, it was off by 264 K (51%; +264 K), or 135 K (26%; +84 K) with graphite, against 66 K. Those figures count as 650 °C the 2 that didn't grow below that, and the 7 that didn't decompose (1 with graphite)."], "members": [{"member": "NiSi(010)", "note": "With shared crowding, 598 K. Any metal from the precursor by itself grows at this compound face's rates, though it would soon cover the face, so such growth may be false. As the precursor lands, a ligand already lets go of much of its hold on the metal, so its binding includes that, and its first barriers aren't those of the whole molecule. Whether a search finds such a form is partly chance, and can make similar precursors' binding differ by over 2 eV. The precursor's carbon has no sink in the model's main runs, so any that stays shuts the face, and limits the growth by assumption. A lack of deposition by the precursor alone, or a window's upper end, is therefore no sign that it's stable. In the other limit, if its carbon can also become graphite with no barrier, which may be too easy, the precursor alone first goes on depositing at 175 °C in rev-vdW-DF2. Only bare C atoms and chains become graphite, so any other fragments can jam the face, and delay that by over 100 K. Near or below the simulated amounts of Ni*, DFT's layers rebuild the face or react, so their saturation is unsure, and a real face may go on reacting.", "rev-vdW-DF2": 798.0, "r²SCAN+rVV10": 873.0, "optB88-vdW": 773.0, "RPBE": 548.0}, {"member": "NiSi(111)", "note": "No temperature can be given in rev-vdW-DF2, r²SCAN+rVV10, optB88-vdW and RPBE. The precursor's carbon has no sink in the model's main runs, so any that stays shuts the face, and limits the growth by assumption. A lack of deposition by the precursor alone, or a window's upper end, is therefore no sign that it's stable. In the other limit, if its carbon can also become graphite with no barrier, which may be too easy, the precursor alone still stops up to 650 °C in rev-vdW-DF2. Other residues, or fragments that don't reach bare C, can still shut the face, so that is no sign of stability either."}, {"member": "NiSi₂(111)", "note": "No temperature can be given in RPBE. With shared crowding, 823 K. Any metal from the precursor by itself grows at this compound face's rates, though it would soon cover the face, so such growth may be false. The precursor's carbon has no sink in the model's main runs, so any that stays shuts the face, and limits the growth by assumption. A lack of deposition by the precursor alone, or a window's upper end, is therefore no sign that it's stable. In the other limit, if its carbon can also become graphite with no barrier, which may be too easy, the precursor alone first goes on depositing at 550 °C in rev-vdW-DF2. Only bare C atoms and chains become graphite, so any other fragments can jam the face, and delay that by over 100 K. Near or below the simulated amounts of CH3*, DFT's layers rebuild the face or react, so their saturation is unsure, and a real face may go on reacting.", "rev-vdW-DF2": 873.0, "r²SCAN+rVV10": 898.0, "optB88-vdW": 873.0}, {"member": "δ-Ni₂Si(100)", "note": "No temperature can be given in rev-vdW-DF2, optB88-vdW and RPBE. With shared crowding, 673 K. Any metal from the precursor by itself grows at this compound face's rates, though it would soon cover the face, so such growth may be false. As the precursor lands, a ligand already lets go of much of its hold on the metal, so its binding includes that, and its first barriers aren't those of the whole molecule. Whether a search finds such a form is partly chance, and can make similar precursors' binding differ by over 2 eV. The precursor's carbon has no sink in the model's main runs, so any that stays shuts the face, and limits the growth by assumption. A lack of deposition by the precursor alone, or a window's upper end, is therefore no sign that it's stable. In the other limit, if its carbon can also become graphite with no barrier, which may be too easy, the precursor alone first goes on depositing at 475 °C in rev-vdW-DF2. Only bare C atoms and chains become graphite, so any other fragments can jam the face, and delay that by over 100 K.", "r²SCAN+rVV10": 873.0}], "agreement": {"margin": 25.0, "all methods but RPBE": {"on_each_member's_sign": {"agree": 2, "disagree": 0}, "on_each_pair's_order": {"agree": 0, "disagree": 0, "too_close_to_tell": 1}}, "all methods": {"on_each_member's_sign": {"agree": 2, "disagree": 0}, "on_each_pair's_order": {"agree": 0, "disagree": 0, "too_close_to_tell": 1}}, "rev-vdW-DF2 against r²SCAN+rVV10": {"on_each_member's_sign": {"agree": 2, "disagree": 0}, "on_each_pair's_order": {"agree": 0, "disagree": 0, "too_close_to_tell": 1}, "mean_difference": -50.0, "mean_absolute_difference_as_percent_of_the_mean_size": 5.6, "mean_absolute_difference_in_changes_between_members_as_percent_of_their_mean_size": null}, "optB88-vdW against r²SCAN+rVV10": {"on_each_member's_sign": {"agree": 2, "disagree": 0}, "on_each_pair's_order": {"agree": 0, "disagree": 0, "too_close_to_tell": 1}, "mean_difference": -62.5, "mean_absolute_difference_as_percent_of_the_mean_size": 7.1, "mean_absolute_difference_in_changes_between_members_as_percent_of_their_mean_size": null}}}, {"quantity": "the lowest temperature at which one dose of the precursor by itself leaves a C atom a nm² in broken ligands, in K", "methods_and_checks": ["Our own mean-field simulations of thermal ALD on one face of the film, every 25 °C from 50 to 650 °C, with rate constants from plane-wave DFT: rev-vdW-DF2's structures and vibrations, and each functional's single points. Doses are 10 Pa of the precursor for 2 s and 100 Pa of each co-reactant for 10 s. optB88-vdW is close kin to rev-vdW-DF2, and RPBE has no dispersion, which can give a molecule a false barrier to landing. The model has only the film's own surface and buries free carbon only where a quantity says so, so it can miss the decomposition that ends a real window. It assumes that by-products never return, so that an uphill cycle can run, that a dose of Si or B limits itself, and that just one layer of a compound film can react in a cycle, and mixes freely. It also assumes that H and a co-reactant's own species don't crowd the precursor's, though in DFT's layers they do. Many windows rest on that, so a note gives rev-vdW-DF2's value with shared crowding where it differs. Each cycle has its own list of steps, whose choice can change a carbon-bearing precursor's growth hundreds of times, and decide whether there is any. A full layer can jam, since a step's products need their whole size in it, which can give a false lack of growth. Growth can be very sensitive to those sizes: making one residue 7% smaller cut one cycle's a hundredfold, and giving fragments that differ only in H their own sizes, in place of one, moved some onsets by over 200 K, in several functionals alike. Growth counts as the film's where it's near its composition, the precursor doesn't go on depositing with its residues, and no one foreign solid stays favoured, with over one atom a nm² of its foreign elements on the face, through all the doses (in unlimited growth, the precursor's) of the last cycle, or of most of the last ones where they swing. One usually is after some dose, so a real film may be impure. Growth doesn't count as self-limited where a longer dose of the precursor, or of a co-reactant with Al or Zn, was found to raise the deposit steeply, to several layers. All four functionals put every checked deposition from a halide, a carbonyl or RuO4 too far uphill, by about half of its enthalpy's mean size, so a lack of growth, or etching, may be false even where they agree. This model missed our pass mark against published processes (70% of each outcome right, and temperatures within 50 K, better than guessing their median and 75% in order). So did an earlier version, whose cases guided its changes. It ran at its own doses, on flat faces, and is fitted to no case, but wasn't built blind to any. Growth counted, self-limited or not, at any temperature that the paper tried, unless one foreign solid stayed favoured. The figures are rev-vdW-DF2's. Its new cases are too few for a pass. Of 6 processes that grew the metal, it grew it in 3, but all of those are just old cases with one more dose. In 6 that grew an oxide or a nitride, it grew no metal, but nothing else either. For 7 precursors, its temperatures of decomposition were a mean 219 K from the published ones (42% of the absolute temperature; +162 K with its sign), or 120 K (23%; +40 K) if their carbon can become graphite, against 85 K for guessing their median. Many of the published ones are only upper bounds, and one is disputed. On the old cases, which are no test of the changes, it grew the metal in 19 of the 24 that did (RPBE in 4, and rev-vdW-DF2 in 2 if every adsorbate crowds every other), and wrongly in 3 of the 11 that didn't. It was off by 78 K (16%; +58 K) in 18 lowest reported temperatures of growth, against 47 K for guessing, and by 267 K (50%; +255 K) in 8 of decomposition, or 126 K (24%; +37 K) with graphite, against 86 K. Temperatures outside 50 to 650 °C count as those ends, and without graphite 9 of the 15 precursors didn't decompose below 650 °C. Most of the processes that grew the metal burn the ligands of Ru, Rh or Ir, and none confirms the model's growth from a chloride, or of a silicide or an aluminide. The model also missed our pass mark on published processes for Co, Cu, Ni, Pt, W and four nitrides, with no silicide or aluminide among them. They were listed beforehand, but the model was then changed after runs on closely related cycles, and a few weren't calculated. In rev-vdW-DF2 it grew the metal in 13 of 15 that did (7 if every adsorbate crowds every other, and 4 in RPBE), though two of those were only a Cu precursor's own decomposition. The count stayed at 13 until more of nitrogen's steps were added, which made it 14, but that came after these results had been seen, so the gain is no test. It grew the metal in just 2 of 12 more that had been set aside as poorer tests. It grew a conducting nitride in 2 of 10 that did, and only from 450 °C. Of 28 that gave an oxide, another nitride or nothing, it wrongly grew the conductor in 11 (4 with that crowding), and nothing in 14. With O₂ or O₃ as the only co-reactant, all 12 processes of Co, Cu, Ni and W really gave oxides, but it gave the metal in 7. It was off by a mean 122 K (23% of the absolute temperature; +89 K with its sign) in 11 lowest reported temperatures of growth, most of all on the nitrides, against 79 K for guessing their median. In 11 temperatures of decomposition, many only bounds and none on Cu or Ni, it was off by 264 K (51%; +264 K), or 135 K (26%; +84 K) with graphite, against 66 K. Those figures count as 650 °C the 2 that didn't grow below that, and the 7 that didn't decompose (1 with graphite)."], "members": [{"member": "NiSi(010)", "note": "Perhaps lower in rev-vdW-DF2, r²SCAN+rVV10, optB88-vdW and RPBE. With shared crowding, 348 K. Any metal from the precursor by itself grows at this compound face's rates, though it would soon cover the face, so such growth may be false. As the precursor lands, a ligand already lets go of much of its hold on the metal, so its binding includes that, and its first barriers aren't those of the whole molecule. Whether a search finds such a form is partly chance, and can make similar precursors' binding differ by over 2 eV. The precursor's carbon has no sink in the model's main runs, so any that stays shuts the face, and limits the growth by assumption. A lack of deposition by the precursor alone, or a window's upper end, is therefore no sign that it's stable. In the other limit, if its carbon can also become graphite with no barrier, which may be too easy, the precursor alone first goes on depositing at 175 °C in rev-vdW-DF2. Only bare C atoms and chains become graphite, so any other fragments can jam the face, and delay that by over 100 K. Near or below the simulated amounts of Ni*, DFT's layers rebuild the face or react, so their saturation is unsure, and a real face may go on reacting.", "rev-vdW-DF2": 323.0, "r²SCAN+rVV10": 323.0, "optB88-vdW": 323.0, "RPBE": 323.0}, {"member": "NiSi(111)", "note": "Perhaps lower in rev-vdW-DF2, r²SCAN+rVV10 and optB88-vdW. With shared crowding, 473 K. The precursor's carbon has no sink in the model's main runs, so any that stays shuts the face, and limits the growth by assumption. A lack of deposition by the precursor alone, or a window's upper end, is therefore no sign that it's stable. In the other limit, if its carbon can also become graphite with no barrier, which may be too easy, the precursor alone still stops up to 650 °C in rev-vdW-DF2. Other residues, or fragments that don't reach bare C, can still shut the face, so that is no sign of stability either.", "rev-vdW-DF2": 323.0, "r²SCAN+rVV10": 323.0, "optB88-vdW": 323.0, "RPBE": 448.0}, {"member": "NiSi₂(111)", "note": "Perhaps lower in rev-vdW-DF2, r²SCAN+rVV10, optB88-vdW and RPBE. With shared crowding, 448 K. Any metal from the precursor by itself grows at this compound face's rates, though it would soon cover the face, so such growth may be false. The precursor's carbon has no sink in the model's main runs, so any that stays shuts the face, and limits the growth by assumption. A lack of deposition by the precursor alone, or a window's upper end, is therefore no sign that it's stable. In the other limit, if its carbon can also become graphite with no barrier, which may be too easy, the precursor alone first goes on depositing at 550 °C in rev-vdW-DF2. Only bare C atoms and chains become graphite, so any other fragments can jam the face, and delay that by over 100 K. Near or below the simulated amounts of CH3*, DFT's layers rebuild the face or react, so their saturation is unsure, and a real face may go on reacting.", "rev-vdW-DF2": 323.0, "r²SCAN+rVV10": 323.0, "optB88-vdW": 323.0, "RPBE": 323.0}, {"member": "δ-Ni₂Si(100)", "note": "Perhaps lower in rev-vdW-DF2, r²SCAN+rVV10, optB88-vdW and RPBE. Any metal from the precursor by itself grows at this compound face's rates, though it would soon cover the face, so such growth may be false. As the precursor lands, a ligand already lets go of much of its hold on the metal, so its binding includes that, and its first barriers aren't those of the whole molecule. Whether a search finds such a form is partly chance, and can make similar precursors' binding differ by over 2 eV. The precursor's carbon has no sink in the model's main runs, so any that stays shuts the face, and limits the growth by assumption. A lack of deposition by the precursor alone, or a window's upper end, is therefore no sign that it's stable. In the other limit, if its carbon can also become graphite with no barrier, which may be too easy, the precursor alone first goes on depositing at 475 °C in rev-vdW-DF2. Only bare C atoms and chains become graphite, so any other fragments can jam the face, and delay that by over 100 K.", "rev-vdW-DF2": 323.0, "r²SCAN+rVV10": 323.0, "optB88-vdW": 323.0, "RPBE": 323.0}], "agreement": {"margin": 25.0, "all methods but RPBE": {"on_each_member's_sign": {"agree": 4, "disagree": 0}, "on_each_pair's_order": {"agree": 0, "disagree": 0, "too_close_to_tell": 6}}, "all methods": {"on_each_member's_sign": {"agree": 4, "disagree": 0}, "on_each_pair's_order": {"agree": 0, "disagree": 0, "too_close_to_tell": 6}}, "r²SCAN+rVV10 against rev-vdW-DF2": {"on_each_member's_sign": {"agree": 4, "disagree": 0}, "on_each_pair's_order": {"agree": 0, "disagree": 0, "too_close_to_tell": 6}, "mean_difference": 0.0, "mean_absolute_difference_as_percent_of_the_mean_size": 0.0, "mean_absolute_difference_in_changes_between_members_as_percent_of_their_mean_size": null}, "optB88-vdW against rev-vdW-DF2": {"on_each_member's_sign": {"agree": 4, "disagree": 0}, "on_each_pair's_order": {"agree": 0, "disagree": 0, "too_close_to_tell": 6}, "mean_difference": 0.0, "mean_absolute_difference_as_percent_of_the_mean_size": 0.0, "mean_absolute_difference_in_changes_between_members_as_percent_of_their_mean_size": null}, "RPBE against rev-vdW-DF2": {"on_each_member's_sign": {"agree": 4, "disagree": 0}, "on_each_pair's_order": {"agree": 0, "disagree": 0, "too_close_to_tell": 6}, "mean_difference": 31.2, "mean_absolute_difference_as_percent_of_the_mean_size": 9.7, "mean_absolute_difference_in_changes_between_members_as_percent_of_their_mean_size": null}}}, {"quantity": "the lowest temperature at which the precursor by itself goes on depositing if its carbon can also become graphite with no barrier, in K", "methods_and_checks": ["Our own mean-field simulations of thermal ALD on one face of the film, every 25 °C from 50 to 650 °C, with rate constants from plane-wave DFT: rev-vdW-DF2's structures and vibrations, and each functional's single points. Doses are 10 Pa of the precursor for 2 s and 100 Pa of each co-reactant for 10 s. optB88-vdW is close kin to rev-vdW-DF2, and RPBE has no dispersion, which can give a molecule a false barrier to landing. The model has only the film's own surface and buries free carbon only where a quantity says so, so it can miss the decomposition that ends a real window. It assumes that by-products never return, so that an uphill cycle can run, that a dose of Si or B limits itself, and that just one layer of a compound film can react in a cycle, and mixes freely. It also assumes that H and a co-reactant's own species don't crowd the precursor's, though in DFT's layers they do. Many windows rest on that, so a note gives rev-vdW-DF2's value with shared crowding where it differs. Each cycle has its own list of steps, whose choice can change a carbon-bearing precursor's growth hundreds of times, and decide whether there is any. A full layer can jam, since a step's products need their whole size in it, which can give a false lack of growth. Growth can be very sensitive to those sizes: making one residue 7% smaller cut one cycle's a hundredfold, and giving fragments that differ only in H their own sizes, in place of one, moved some onsets by over 200 K, in several functionals alike. Growth counts as the film's where it's near its composition, the precursor doesn't go on depositing with its residues, and no one foreign solid stays favoured, with over one atom a nm² of its foreign elements on the face, through all the doses (in unlimited growth, the precursor's) of the last cycle, or of most of the last ones where they swing. One usually is after some dose, so a real film may be impure. Growth doesn't count as self-limited where a longer dose of the precursor, or of a co-reactant with Al or Zn, was found to raise the deposit steeply, to several layers. All four functionals put every checked deposition from a halide, a carbonyl or RuO4 too far uphill, by about half of its enthalpy's mean size, so a lack of growth, or etching, may be false even where they agree. This model missed our pass mark against published processes (70% of each outcome right, and temperatures within 50 K, better than guessing their median and 75% in order). So did an earlier version, whose cases guided its changes. It ran at its own doses, on flat faces, and is fitted to no case, but wasn't built blind to any. Growth counted, self-limited or not, at any temperature that the paper tried, unless one foreign solid stayed favoured. The figures are rev-vdW-DF2's. Its new cases are too few for a pass. Of 6 processes that grew the metal, it grew it in 3, but all of those are just old cases with one more dose. In 6 that grew an oxide or a nitride, it grew no metal, but nothing else either. For 7 precursors, its temperatures of decomposition were a mean 219 K from the published ones (42% of the absolute temperature; +162 K with its sign), or 120 K (23%; +40 K) if their carbon can become graphite, against 85 K for guessing their median. Many of the published ones are only upper bounds, and one is disputed. On the old cases, which are no test of the changes, it grew the metal in 19 of the 24 that did (RPBE in 4, and rev-vdW-DF2 in 2 if every adsorbate crowds every other), and wrongly in 3 of the 11 that didn't. It was off by 78 K (16%; +58 K) in 18 lowest reported temperatures of growth, against 47 K for guessing, and by 267 K (50%; +255 K) in 8 of decomposition, or 126 K (24%; +37 K) with graphite, against 86 K. Temperatures outside 50 to 650 °C count as those ends, and without graphite 9 of the 15 precursors didn't decompose below 650 °C. Most of the processes that grew the metal burn the ligands of Ru, Rh or Ir, and none confirms the model's growth from a chloride, or of a silicide or an aluminide. The model also missed our pass mark on published processes for Co, Cu, Ni, Pt, W and four nitrides, with no silicide or aluminide among them. They were listed beforehand, but the model was then changed after runs on closely related cycles, and a few weren't calculated. In rev-vdW-DF2 it grew the metal in 13 of 15 that did (7 if every adsorbate crowds every other, and 4 in RPBE), though two of those were only a Cu precursor's own decomposition. The count stayed at 13 until more of nitrogen's steps were added, which made it 14, but that came after these results had been seen, so the gain is no test. It grew the metal in just 2 of 12 more that had been set aside as poorer tests. It grew a conducting nitride in 2 of 10 that did, and only from 450 °C. Of 28 that gave an oxide, another nitride or nothing, it wrongly grew the conductor in 11 (4 with that crowding), and nothing in 14. With O₂ or O₃ as the only co-reactant, all 12 processes of Co, Cu, Ni and W really gave oxides, but it gave the metal in 7. It was off by a mean 122 K (23% of the absolute temperature; +89 K with its sign) in 11 lowest reported temperatures of growth, most of all on the nitrides, against 79 K for guessing their median. In 11 temperatures of decomposition, many only bounds and none on Cu or Ni, it was off by 264 K (51%; +264 K), or 135 K (26%; +84 K) with graphite, against 66 K. Those figures count as 650 °C the 2 that didn't grow below that, and the 7 that didn't decompose (1 with graphite)."], "members": [{"member": "NiSi(010)", "note": "With shared crowding, 523 K. Any metal from the precursor by itself grows at this compound face's rates, though it would soon cover the face, so such growth may be false. As the precursor lands, a ligand already lets go of much of its hold on the metal, so its binding includes that, and its first barriers aren't those of the whole molecule. Whether a search finds such a form is partly chance, and can make similar precursors' binding differ by over 2 eV. The precursor's carbon has no sink in the model's main runs, so any that stays shuts the face, and limits the growth by assumption. A lack of deposition by the precursor alone, or a window's upper end, is therefore no sign that it's stable. In the other limit, if its carbon can also become graphite with no barrier, which may be too easy, the precursor alone first goes on depositing at 175 °C in rev-vdW-DF2. Only bare C atoms and chains become graphite, so any other fragments can jam the face, and delay that by over 100 K. Near or below the simulated amounts of Ni*, DFT's layers rebuild the face or react, so their saturation is unsure, and a real face may go on reacting.", "rev-vdW-DF2": 448.0, "r²SCAN+rVV10": 473.0, "optB88-vdW": 473.0, "RPBE": 498.0}, {"member": "NiSi(111)", "note": "No temperature can be given in rev-vdW-DF2, r²SCAN+rVV10 and optB88-vdW. With shared crowding, 923 K. The precursor's carbon has no sink in the model's main runs, so any that stays shuts the face, and limits the growth by assumption. A lack of deposition by the precursor alone, or a window's upper end, is therefore no sign that it's stable. In the other limit, if its carbon can also become graphite with no barrier, which may be too easy, the precursor alone still stops up to 650 °C in rev-vdW-DF2. Other residues, or fragments that don't reach bare C, can still shut the face, so that is no sign of stability either.", "RPBE": 923.0}, {"member": "NiSi₂(111)", "note": "No temperature can be given in RPBE. Any metal from the precursor by itself grows at this compound face's rates, though it would soon cover the face, so such growth may be false. The precursor's carbon has no sink in the model's main runs, so any that stays shuts the face, and limits the growth by assumption. A lack of deposition by the precursor alone, or a window's upper end, is therefore no sign that it's stable. In the other limit, if its carbon can also become graphite with no barrier, which may be too easy, the precursor alone first goes on depositing at 550 °C in rev-vdW-DF2. Only bare C atoms and chains become graphite, so any other fragments can jam the face, and delay that by over 100 K. Near or below the simulated amounts of CH3*, DFT's layers rebuild the face or react, so their saturation is unsure, and a real face may go on reacting.", "rev-vdW-DF2": 823.0, "r²SCAN+rVV10": 873.0, "optB88-vdW": 848.0}, {"member": "δ-Ni₂Si(100)", "note": "With shared crowding, 673 K. Any metal from the precursor by itself grows at this compound face's rates, though it would soon cover the face, so such growth may be false. As the precursor lands, a ligand already lets go of much of its hold on the metal, so its binding includes that, and its first barriers aren't those of the whole molecule. Whether a search finds such a form is partly chance, and can make similar precursors' binding differ by over 2 eV. The precursor's carbon has no sink in the model's main runs, so any that stays shuts the face, and limits the growth by assumption. A lack of deposition by the precursor alone, or a window's upper end, is therefore no sign that it's stable. In the other limit, if its carbon can also become graphite with no barrier, which may be too easy, the precursor alone first goes on depositing at 475 °C in rev-vdW-DF2. Only bare C atoms and chains become graphite, so any other fragments can jam the face, and delay that by over 100 K.", "rev-vdW-DF2": 748.0, "r²SCAN+rVV10": 773.0, "optB88-vdW": 748.0, "RPBE": 748.0}], "agreement": {"margin": 25.0, "all methods but RPBE": {"on_each_member's_sign": {"agree": 3, "disagree": 0}, "on_each_pair's_order": {"agree": 3, "disagree": 0}}, "all methods": {"on_each_member's_sign": {"agree": 3, "disagree": 0}, "on_each_pair's_order": {"agree": 3, "disagree": 0}}, "r²SCAN+rVV10 against rev-vdW-DF2": {"on_each_member's_sign": {"agree": 3, "disagree": 0}, "on_each_pair's_order": {"agree": 3, "disagree": 0}, "mean_difference": 33.3, "mean_absolute_difference_as_percent_of_the_mean_size": 5.0, "mean_absolute_difference_in_changes_between_members_as_percent_of_their_mean_size": 6.7}, "optB88-vdW against rev-vdW-DF2": {"on_each_member's_sign": {"agree": 3, "disagree": 0}, "on_each_pair's_order": {"agree": 3, "disagree": 0}, "mean_difference": 16.7, "mean_absolute_difference_as_percent_of_the_mean_size": 2.5, "mean_absolute_difference_in_changes_between_members_as_percent_of_their_mean_size": 6.7}, "RPBE against rev-vdW-DF2": {"on_each_member's_sign": {"agree": 2, "disagree": 0}, "on_each_pair's_order": {"agree": 1, "disagree": 0}, "mean_difference": 25.0, "mean_absolute_difference_as_percent_of_the_mean_size": 4.2, "mean_absolute_difference_in_changes_between_members_as_percent_of_their_mean_size": 16.7}}}, {"quantity": "the width of the film's window of self-limited growth up to 400 °C, in K (25 for each temperature in it)", "methods_and_checks": ["Our own mean-field simulations of thermal ALD on one face of the film, every 25 °C from 50 to 650 °C, with rate constants from plane-wave DFT: rev-vdW-DF2's structures and vibrations, and each functional's single points. Doses are 10 Pa of the precursor for 2 s and 100 Pa of each co-reactant for 10 s. optB88-vdW is close kin to rev-vdW-DF2, and RPBE has no dispersion, which can give a molecule a false barrier to landing. The model has only the film's own surface and buries free carbon only where a quantity says so, so it can miss the decomposition that ends a real window. It assumes that by-products never return, so that an uphill cycle can run, that a dose of Si or B limits itself, and that just one layer of a compound film can react in a cycle, and mixes freely. It also assumes that H and a co-reactant's own species don't crowd the precursor's, though in DFT's layers they do. Many windows rest on that, so a note gives rev-vdW-DF2's value with shared crowding where it differs. Each cycle has its own list of steps, whose choice can change a carbon-bearing precursor's growth hundreds of times, and decide whether there is any. A full layer can jam, since a step's products need their whole size in it, which can give a false lack of growth. Growth can be very sensitive to those sizes: making one residue 7% smaller cut one cycle's a hundredfold, and giving fragments that differ only in H their own sizes, in place of one, moved some onsets by over 200 K, in several functionals alike. Growth counts as the film's where it's near its composition, the precursor doesn't go on depositing with its residues, and no one foreign solid stays favoured, with over one atom a nm² of its foreign elements on the face, through all the doses (in unlimited growth, the precursor's) of the last cycle, or of most of the last ones where they swing. One usually is after some dose, so a real film may be impure. Growth doesn't count as self-limited where a longer dose of the precursor, or of a co-reactant with Al or Zn, was found to raise the deposit steeply, to several layers. All four functionals put every checked deposition from a halide, a carbonyl or RuO4 too far uphill, by about half of its enthalpy's mean size, so a lack of growth, or etching, may be false even where they agree. This model missed our pass mark against published processes (70% of each outcome right, and temperatures within 50 K, better than guessing their median and 75% in order). So did an earlier version, whose cases guided its changes. It ran at its own doses, on flat faces, and is fitted to no case, but wasn't built blind to any. Growth counted, self-limited or not, at any temperature that the paper tried, unless one foreign solid stayed favoured. The figures are rev-vdW-DF2's. Its new cases are too few for a pass. Of 6 processes that grew the metal, it grew it in 3, but all of those are just old cases with one more dose. In 6 that grew an oxide or a nitride, it grew no metal, but nothing else either. For 7 precursors, its temperatures of decomposition were a mean 219 K from the published ones (42% of the absolute temperature; +162 K with its sign), or 120 K (23%; +40 K) if their carbon can become graphite, against 85 K for guessing their median. Many of the published ones are only upper bounds, and one is disputed. On the old cases, which are no test of the changes, it grew the metal in 19 of the 24 that did (RPBE in 4, and rev-vdW-DF2 in 2 if every adsorbate crowds every other), and wrongly in 3 of the 11 that didn't. It was off by 78 K (16%; +58 K) in 18 lowest reported temperatures of growth, against 47 K for guessing, and by 267 K (50%; +255 K) in 8 of decomposition, or 126 K (24%; +37 K) with graphite, against 86 K. Temperatures outside 50 to 650 °C count as those ends, and without graphite 9 of the 15 precursors didn't decompose below 650 °C. Most of the processes that grew the metal burn the ligands of Ru, Rh or Ir, and none confirms the model's growth from a chloride, or of a silicide or an aluminide. The model also missed our pass mark on published processes for Co, Cu, Ni, Pt, W and four nitrides, with no silicide or aluminide among them. They were listed beforehand, but the model was then changed after runs on closely related cycles, and a few weren't calculated. In rev-vdW-DF2 it grew the metal in 13 of 15 that did (7 if every adsorbate crowds every other, and 4 in RPBE), though two of those were only a Cu precursor's own decomposition. The count stayed at 13 until more of nitrogen's steps were added, which made it 14, but that came after these results had been seen, so the gain is no test. It grew the metal in just 2 of 12 more that had been set aside as poorer tests. It grew a conducting nitride in 2 of 10 that did, and only from 450 °C. Of 28 that gave an oxide, another nitride or nothing, it wrongly grew the conductor in 11 (4 with that crowding), and nothing in 14. With O₂ or O₃ as the only co-reactant, all 12 processes of Co, Cu, Ni and W really gave oxides, but it gave the metal in 7. It was off by a mean 122 K (23% of the absolute temperature; +89 K with its sign) in 11 lowest reported temperatures of growth, most of all on the nitrides, against 79 K for guessing their median. In 11 temperatures of decomposition, many only bounds and none on Cu or Ni, it was off by 264 K (51%; +264 K), or 135 K (26%; +84 K) with graphite, against 66 K. Those figures count as 650 °C the 2 that didn't grow below that, and the 7 that didn't decompose (1 with graphite)."], "members": [{"member": "NiSi(010)", "note": "Any metal from the precursor by itself grows at this compound face's rates, though it would soon cover the face, so such growth may be false. As the precursor lands, a ligand already lets go of much of its hold on the metal, so its binding includes that, and its first barriers aren't those of the whole molecule. Whether a search finds such a form is partly chance, and can make similar precursors' binding differ by over 2 eV. The precursor's carbon has no sink in the model's main runs, so any that stays shuts the face, and limits the growth by assumption. A lack of deposition by the precursor alone, or a window's upper end, is therefore no sign that it's stable. In the other limit, if its carbon can also become graphite with no barrier, which may be too easy, the precursor alone first goes on depositing at 175 °C in rev-vdW-DF2. Only bare C atoms and chains become graphite, so any other fragments can jam the face, and delay that by over 100 K. Growth counts as self-limited at 450 to 475 °C in optB88-vdW; 475 °C in RPBE, though it's unlimited at a lower temperature. Only thresholds tell the two apart, so it may still rise in step with the dose. Near or below the simulated amounts of Ni*, DFT's layers rebuild the face or react, so their saturation is unsure, and a real face may go on reacting.", "rev-vdW-DF2": 0.0, "r²SCAN+rVV10": 0.0, "optB88-vdW": 0.0, "RPBE": 0.0}, {"member": "NiSi(111)", "note": "The precursor's carbon has no sink in the model's main runs, so any that stays shuts the face, and limits the growth by assumption. A lack of deposition by the precursor alone, or a window's upper end, is therefore no sign that it's stable. In the other limit, if its carbon can also become graphite with no barrier, which may be too easy, the precursor alone still stops up to 650 °C in rev-vdW-DF2. Other residues, or fragments that don't reach bare C, can still shut the face, so that is no sign of stability either.", "rev-vdW-DF2": 0.0, "r²SCAN+rVV10": 0.0, "optB88-vdW": 0.0, "RPBE": 0.0}, {"member": "NiSi₂(111)", "note": "Any metal from the precursor by itself grows at this compound face's rates, though it would soon cover the face, so such growth may be false. The precursor's carbon has no sink in the model's main runs, so any that stays shuts the face, and limits the growth by assumption. A lack of deposition by the precursor alone, or a window's upper end, is therefore no sign that it's stable. In the other limit, if its carbon can also become graphite with no barrier, which may be too easy, the precursor alone first goes on depositing at 550 °C in rev-vdW-DF2. Only bare C atoms and chains become graphite, so any other fragments can jam the face, and delay that by over 100 K. Near or below the simulated amounts of CH3*, DFT's layers rebuild the face or react, so their saturation is unsure, and a real face may go on reacting.", "rev-vdW-DF2": 0.0, "r²SCAN+rVV10": 0.0, "optB88-vdW": 0.0, "RPBE": 0.0}, {"member": "δ-Ni₂Si(100)", "note": "Any metal from the precursor by itself grows at this compound face's rates, though it would soon cover the face, so such growth may be false. As the precursor lands, a ligand already lets go of much of its hold on the metal, so its binding includes that, and its first barriers aren't those of the whole molecule. Whether a search finds such a form is partly chance, and can make similar precursors' binding differ by over 2 eV. The precursor's carbon has no sink in the model's main runs, so any that stays shuts the face, and limits the growth by assumption. A lack of deposition by the precursor alone, or a window's upper end, is therefore no sign that it's stable. In the other limit, if its carbon can also become graphite with no barrier, which may be too easy, the precursor alone first goes on depositing at 475 °C in rev-vdW-DF2. Only bare C atoms and chains become graphite, so any other fragments can jam the face, and delay that by over 100 K. Near or below the simulated amounts of Si*, DFT's layers rebuild the face or react, so their saturation is unsure, and a real face may go on reacting.", "rev-vdW-DF2": 0.0, "r²SCAN+rVV10": 0.0, "optB88-vdW": 0.0, "RPBE": 0.0}], "agreement": {"margin": 25.0, "all methods but RPBE": {"on_each_member's_sign": {"agree": 0, "disagree": 0, "too_close_to_tell": 4}, "on_each_pair's_order": {"agree": 0, "disagree": 0, "too_close_to_tell": 6}}, "all methods": {"on_each_member's_sign": {"agree": 0, "disagree": 0, "too_close_to_tell": 4}, "on_each_pair's_order": {"agree": 0, "disagree": 0, "too_close_to_tell": 6}}, "r²SCAN+rVV10 against rev-vdW-DF2": {"on_each_member's_sign": {"agree": 0, "disagree": 0, "too_close_to_tell": 4}, "on_each_pair's_order": {"agree": 0, "disagree": 0, "too_close_to_tell": 6}, "mean_difference": 0.0, "mean_absolute_difference_as_percent_of_the_mean_size": null, "mean_absolute_difference_in_changes_between_members_as_percent_of_their_mean_size": null}, "optB88-vdW against rev-vdW-DF2": {"on_each_member's_sign": {"agree": 0, "disagree": 0, "too_close_to_tell": 4}, "on_each_pair's_order": {"agree": 0, "disagree": 0, "too_close_to_tell": 6}, "mean_difference": 0.0, "mean_absolute_difference_as_percent_of_the_mean_size": null, "mean_absolute_difference_in_changes_between_members_as_percent_of_their_mean_size": null}, "RPBE against rev-vdW-DF2": {"on_each_member's_sign": {"agree": 0, "disagree": 0, "too_close_to_tell": 4}, "on_each_pair's_order": {"agree": 0, "disagree": 0, "too_close_to_tell": 6}, "mean_difference": 0.0, "mean_absolute_difference_as_percent_of_the_mean_size": null, "mean_absolute_difference_in_changes_between_members_as_percent_of_their_mean_size": null}}}]}